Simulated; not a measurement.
{"formula": "Nb3Se5", "space_group": "P1", "property": "plasma frequency and Fermi velocity", "method": {"name": "r²SCAN", "program": "The DFT code and BoltzTraP2 26.3.1", "known_error": "In our tests on 28 metals, its plasma frequencies missed the measured ones by 13% in the median and were mostly too high, most of all in the magnets Fe and FeSn, at 1.7 and 2.6 times the measured."}, "notes": ["BoltzTraP2 interpolated the bands from 2522 irreducible k-points. The sums over the Fermi surface are at 300 K, without spin–orbit coupling. The plasma frequency is Drude's, unscreened. All electrons are taken to have one mean free path λ, which isn't calculated. Correlations that make electrons heavier are left out."], "caution": "Some of these results are doubtful; see the notes after them.", "values": {"plasma_frequency_eV": 0.48, "rms_fermi_velocity_1e5_m_per_s": 1.86, "resistivity_times_mean_free_path_1e-16_ohm_m2": 428, "lowest_plasma_frequency_eV": 0.41, "highest_plasma_frequency_eV": 0.55, "resistivity_times_mean_free_path_along_best_axis_1e-16_ohm_m2": 331, "resistivity_times_mean_free_path_along_worst_axis_1e-16_ohm_m2": 561}, "structure": {"cell": {"a": 6.089, "b": 7.472, "c": 8.282, "alpha": 108.23, "beta": 97.23, "gamma": 105.58}, "sites": [["Nb", "1a", 0, 0, 0], ["Nb", "1a", 0.0734, 0.3114, 0.7826], ["Nb", "1a", 0.1961, 0.3893, 0.4043], ["Nb", "1a", 0.4046, 0.7865, 0.7995], ["Nb", "1a", 0.599, 0.1906, 0.1942], ["Nb", "1a", 0.8044, 0.5838, 0.599], ["Se", "1a", 0.0354, 0.6493, 0.9169], ["Se", "1a", 0.1038, 0.9453, 0.6898], ["Se", "1a", 0.2319, 0.0353, 0.2993], ["Se", "1a", 0.305, 0.3578, 0.0983], ["Se", "1a", 0.4539, 0.4304, 0.7055], ["Se", "1a", 0.5017, 0.7434, 0.4962], ["Se", "1a", 0.6355, 0.837, 0.1024], ["Se", "1a", 0.6974, 0.1511, 0.8899], ["Se", "1a", 0.8151, 0.2133, 0.4882], ["Se", "1a", 0.9037, 0.5492, 0.2974]], "relaxed_in": "r²SCAN", "starting_structure": "a guess, made by putting other elements into another crystal's structure, and relaxing or resizing it with learned potentials"}, "ground_state": {"method": "r²SCAN", "program": "dft", "energy_above_hull_meV_per_atom": 20, "magnetic_order": "none"}, "notes_on_the_results": {"notes": ["The plasma frequency is 0.55 eV at 20° from the normal to the bc plane, 0.47 at 40° from the normal to the ac plane and 0.41 at 39° from c, with a root mean square of 0.48.", "The resistivity times λ is 331 × 10⁻¹⁶ Ω m² at 18° from the normal to the bc plane, 454 at 34° from the normal to the ab plane and 561 at 34° from b, with a harmonic mean of 428.", "In this method it has few carriers, whose number rests on a slight overlap of the bands, so these figures are only rough.", "The remaining notes are on the crystal's structure and ground state.", "The ground state's bands, in r²SCAN, touch or overlap only slightly, and that functional can close a real gap."]}, "run_times": {"this_property": ["r²SCAN single point with band energies, 8 runs (16 atoms, 160 k-points): from 94 s (bands at 122 k-points) to 8.3 min (bands at 882 k-points) on 16 vCPUs, summing to 33 min.", "BoltzTraP2, band interpolation and Boltzmann transport, 4 runs (16 atoms, 6 bands): from 2 s (122 irreducible k-points) to 33 s (2,522 irreducible k-points) on 4 vCPUs (AMD EPYC), summing to 41 s.", "Together these used 8.9 vCPU-hours."]}}